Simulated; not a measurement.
{"material": "amorphous As₂₆Se₇₄", "family": "chalcogenide glasses", "design": {"Ge": 0, "As": 26, "Sb": 0, "Si": 0, "Ga": 0, "chalcogens": {"Se": 100}}, "nominal_atomic_percent": {"As": 26, "Se": 74.0}, "method": "One small cell of this glass, which a learned potential quenched from the melt. r²SCAN-D3 in the DFT code relaxed the atoms without spin, in a cell whose volume the potential had set, and HSE06 was run on the result. A gap lies between a cell's highest filled and lowest empty levels at Γ. The gap without tail states leaves about four orbitals per hundred atoms out of each band. The formation energy is from the elements' crystals, with no correction. The quench is many orders of magnitude faster than any real melt's, and the glass has no hydrogen or pores, so a deposited film may be denser or lighter. This composition may crystallise or unmix when it is really melted. In tests r²SCAN-D3 lowered the potential's resting cells by 20 to 75 meV/atom, so the potential's structures are approximate.", "check_against_measurements": "None of these values has been checked against measurements.", "atoms_in_the_cell": {"As": 20, "Se": 58}, "shows_crystalline_order": false, "formation_energy_ev_per_atom": 0.012, "r2scan_gap_ev": 0.425, "r2scan_gap_without_tail_states_ev": 1.638, "hse06_gap_ev": 0.676, "hse06_gap_without_tail_states_ev": 2.184, "relaxation": {"converged": true, "steps": 26, "energy_change_ev": -4.388, "largest_force_left_ev_per_angstrom": 0.061}, "structure_from_the_learned_potential": {"cubic_cell_side_angstrom": 13.386, "positions_angstrom": {"As": [[5.172, 6.355, 12.113], [11.58, 0.574, 0.698], [0.384, 1.961, 11.636], [6.417, 10.524, 6.241], [10.945, 7.886, 6.493], [0.2, 13.149, 6.548], [0.636, 1.593, 3.656], [1.518, 4.143, 6.354], [2.601, 13.124, 13.28], [3.626, 2.831, 10.094], [2.61, 9.899, 12.377], [7.33, 2.489, 3.829], [4.523, 5.169, 4.552], [4.915, 2.412, 6.527], [2.283, 11.231, 3.988], [8.961, 5.147, 5.18], [5.79, 10.125, 2.968], [12.869, 8.385, 10.791], [2.077, 4.708, 12.756], [11.093, 4.028, 12.801]], "Se": [[6.801, 8.027, 3.685], [7.019, 1.349, 6.038], [11.085, 9.901, 0.423], [5.885, 7.718, 9.02], [6.346, 8.099, 5.995], [13.251, 7.429, 7.31], [7.779, 11.236, 0.173], [11.922, 13.102, 8.3], [4.37, 7.231, 0.983], [6.832, 4.15, 1.587], [11.682, 10.365, 2.653], [8.518, 5.689, 1.778], [12.116, 3.451, 10.686], [5.844, 1.031, 1.001], [9.537, 4.586, 7.485], [3.926, 11.837, 11.733], [4.995, 10.612, 8.181], [9.664, 6.797, 8.253], [5.345, 1.102, 10.006], [9.641, 3.041, 4.201], [12.383, 0.004, 11.851], [2.445, 6.152, 5.37], [7.259, 2.46, 9.749], [13.135, 2.272, 1.462], [13.291, 5.18, 7.915], [12.294, 0.122, 4.524], [8.127, 11.203, 11.244], [12.683, 8.275, 13.232], [1.278, 11.215, 0.539], [3.556, 12.376, 7.462], [8.881, 0.745, 9.528], [1.564, 9.637, 5.636], [3.762, 2.961, 12.511], [9.315, 9.19, 10.85], [1.714, 1.386, 9.68], [3.542, 9.317, 3.194], [1.28, 9.952, 10.368], [10.991, 6.34, 4.676], [8.609, 6.78, 13.046], [11.327, 10.116, 10.081], [9.26, 5.085, 11.565], [4.023, 13.175, 1.873], [7.547, 0.451, 2.513], [5.555, 4.745, 6.719], [9.57, 10.235, 3.717], [6.132, 9.561, 0.615], [2.927, 5.463, 1.54], [8.57, 10.65, 7.334], [2.945, 6.297, 11.197], [10.437, 1.498, 7.907], [3.951, 12.599, 5.148], [9.801, 2.057, 13.371], [13.238, 3.647, 4.67], [5.598, 8.558, 11.235], [6.245, 5.504, 9.696], [13.347, 10.755, 6.928], [3.981, 2.83, 4.315], [9.707, 11.721, 5.553]]}}, "structure_relaxed_by_dft": {"cubic_cell_side_angstrom": 13.386, "positions_angstrom": {"As": [[4.277, 6.419, 12.325], [12.245, 0.307, 0.461], [0.624, 2.203, 10.989], [6.729, 11.126, 6.543], [11.277, 7.871, 6.419], [13.353, 13.369, 6.353], [0.823, 1.497, 3.732], [1.514, 4.148, 5.999], [2.743, 13.299, 13.067], [4.388, 3.362, 10.031], [2.566, 10.028, 12.326], [7.392, 2.541, 3.954], [4.355, 5.463, 4.179], [4.81, 2.873, 6.295], [2.165, 11.295, 4.451], [9.182, 5.145, 5.303], [5.518, 10.079, 3.148], [12.597, 8.235, 10.962], [1.847, 4.173, 12.88], [11.482, 3.918, 12.849]], "Se": [[6.63, 8.252, 4.288], [6.759, 1.493, 6.048], [11.76, 10.117, 0.681], [5.29, 6.694, 9.094], [5.859, 8.906, 6.417], [13.287, 7.258, 7.623], [8.03, 10.349, 0.642], [12.05, 1.389, 7.798], [3.213, 7.52, 0.797], [6.202, 4.006, 0.718], [12.037, 9.816, 2.96], [7.251, 5.716, 1.724], [11.985, 3.554, 10.541], [6.318, 0.995, 0.847], [9.544, 4.765, 7.646], [3.741, 11.869, 11.329], [5.578, 11.198, 8.634], [9.363, 7.115, 7.736], [5.631, 1.32, 9.796], [9.741, 3.005, 4.288], [13.091, 0.021, 11.624], [2.352, 6.273, 5.314], [7.872, 1.675, 10.607], [0.717, 1.656, 1.305], [0.128, 4.942, 7.808], [12.27, 0.152, 4.193], [7.928, 11.071, 11.815], [12.3, 7.916, 13.316], [1.686, 11.444, 0.77], [3.744, 12.587, 7.757], [8.886, 0.178, 9.152], [1.511, 10.105, 6.398], [3.919, 2.898, 12.407], [8.89, 9.378, 10.496], [1.572, 1.762, 8.967], [3.28, 9.319, 3.617], [0.929, 9.939, 10.537], [11.324, 6.179, 4.752], [9.161, 6.528, 0.461], [11.154, 10.118, 10.44], [9.433, 4.997, 12.134], [4.389, 13.126, 1.523], [7.72, 0.506, 2.658], [5.837, 5.063, 6.101], [9.809, 9.519, 3.731], [5.998, 9.106, 0.97], [2.413, 5.438, 1.587], [9.087, 10.821, 7.104], [2.178, 5.833, 11.213], [9.744, 1.348, 7.244], [3.975, 12.721, 5.464], [10.446, 1.868, 0.227], [0.015, 3.713, 4.134], [5.03, 8.221, 10.949], [6.343, 4.83, 10.01], [12.781, 11.067, 6.874], [4.02, 3.061, 3.983], [9.495, 11.552, 4.906]]}}, "run_times": ["a learned potential's quench at 0.5 K/ps in LAMMPS, 4 melts to a run, 4 runs (400 atoms): 5,289 to 5,653 s each on 4 vCPUs (AMD EPYC).", "a learned potential's quench of 6 small cells in LAMMPS (78 atoms): 185 s on 4 vCPUs (AMD EPYC).", "r²SCAN-D3 relaxation, 6 runs (77 to 78 atoms): 193 to 483 s each on 16 vCPUs (AMD EPYC, Intel Xeon).", "r²SCAN-D3 single point, 6 runs (77 to 78 atoms): 11 to 16 s each on 16 vCPUs (AMD EPYC, Intel Xeon).", "HSE06 single point, 6 runs (77 to 78 atoms): 29 to 44 s each on 16 vCPUs (AMD EPYC, Intel Xeon)."]}